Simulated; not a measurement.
{"reaction": "Hf(CH3O)3Cp + Si(O)(OSiH3)2 → Hf(OSi(OSiH3)2(cyclo[CHCHCHCHCH]))(CH3O)3", "site": "Si(O)(OSiH3)2 stands for a silanone, which is an Si=O. The surface is silica.", "what": "Addition across Si=O. It breaks Hf–C, and makes Hf–O and Si–C.", "abbreviations": {"Cp": "cyclopentadienyl, C5H5"}, "about": "In area-selective deposition, unwanted growth often starts at a few sites or flaws of the surface that should stay bare. This is one first reaction at such a site, of a precursor, a fragment of one, an inhibitor, a co-reactant or a by-product. The second reactant is a small molecule that stands for one site of a surface, and its other groups only cap the bonds that would go on into the solid. It's free in the gas, so it lacks the solid's stiffness, crowding and neighbouring sites, and a cap that bends round and binds can set a value or a trend. Each molecule is taken as a monomer, though some dimerise, as many of Al's do. The entropies and rates are those of two free molecules, so they don't give a chance of sticking to a surface. The reaction was listed by rule, so the same pair may react faster in another way, and its molecules may never have been made. A complex may be held by a cap, and needn't be the lowest. Formulas show which atoms were joined at the start, and no multiple bonds.", "method": {"program": "PySCF 2.15.1, in Gaussian basis sets with density fitting. Elements beyond Kr have scalar-relativistic core potentials, and lighter ones no relativity.", "search": "The learned potential OrbMol-v2 searched each molecule's shapes, conformers and spins. It sought the path from random guesses with the bonds half made, and by drawing the free molecules together, and followed each saddle down on both sides. Isomers of one complex are taken to interconvert freely.", "structures": "The lowest few forms of each molecule and the lowest path's saddles were relaxed in ωB97X-D3(BJ), in def2-TZVP with def2-SVP on C and H. So were that path's intermediates, and the reactants' complex and the deepest one where the potential binds them by over 34 kJ/mol, in one whole spin. That functional also gave the harmonic vibrations (by finite differences), the dipoles, the Mayer bond orders and the Hirshfeld charges, whose free atoms are spherical, spin-restricted Hartree–Fock ones.", "energies": "Single points on those structures in def2-TZVPD, with no counterpoise correction. ωB97M-V is the main method, and each molecule has the spin that is lowest in it. Open shells are unrestricted, and so is a singlet saddle, pair's complex or molecule with a partly filled d shell, where ωB97X-D3(BJ) finds that lower. Those states were tested for stability only in that functional, from which the others start. The d⁰ molecules of Cr, Ru and Os were tested too, unless a doubt says otherwise, but are taken as open shells only where all four functionals prefer that by 8 kJ/mol or more, since exact exchange favours it. Other singlet molecules are restricted and untested. r²SCAN has no exact exchange, and usually puts barriers too low. Spin–orbit coupling is left out, but for the levels of free O, OH and halogen atoms, which are from separate first-order PBE0 runs in our DFT code.", "thermal_terms": "Ideal gases at 1 bar, of rigid rotors with unscaled harmonic vibrations, each in one conformer. The entropy of modes under about 100 cm⁻¹ is damped by Grimme's formula. All the methods share these terms.", "rates": "Transition-state theory from the free reactants over each saddle, with Eckart's tunnelling. That is in series with their meeting, as hard spheres 5 Å across, and with the products' parting, by detailed balance with such a meeting (or for a single product, with its falling apart at kT/h). They're forward rates, in the limit of high pressure, with any complex in a steady state. An error of 10 kJ/mol changes one eightfold at 300 °C. The shared entropies' error can be tenfold too, and isn't in the spread."}, "known_errors": ["Against measurements on small molecules, ωB97M-V missed three of our five marks. Its reaction enthalpies are off by 7 kJ/mol on average (8%) in 27 cases with no transition metal, which passed, and by 20 (24%) in 14 with one, which missed. Its 16 rates of abstraction are off threefold on average, which passed. Its 12 other rates are off twentyfold, and their changes between like cases by 106%, which missed. The worst are its only two of transition metals: Ti(NMe2)4 with NH3 is ten million times too slow, for no known reason, and Fe(CO)4 with H2, which changes spin, 20,000 times too fast. Its 20 activation energies are off by 7 kJ/mol (42%), which missed. In that order CCSD(T), which lacks that Ti case, is off by 6%, 16%, elevenfold, eightfold and 21%. Four more cases have no calculated rate. Nearly all the rates are of silanes and germanes, and none is of Mo, W, Ru, Rh or Ir, nor of an exchange between centres, a silylation, an addition to an oxo or a transfer of O.", "In 47 random cases with a rate, most of them small, a separate search from other random starts gave one over ten times higher in 1 (2%), by 300,000 times, and over ten times lower in 2.", "DFT refines only the potential's lowest saddle for a stage, unless that fails. ", "No site's model was checked against a measurement on a surface. So a small difference between two sites may be chance."], "molecules": {"Hf(CH3O)3Cp": {"spin": "singlet", "reacting_bonds": ["Hf–C 2.51 Å, order 0.32; summed over that group's 5 donor atoms, 1.56"], "charges_e": ["Hf +0.73"], "dipole_D": 1.52, "symmetry_number": 1}, "Si(O)(OSiH3)2": {"spin": "singlet", "dipole_D": 2.97, "symmetry_number": 2}, "Hf(OSi(OSiH3)2(cyclo[CHCHCHCHCH]))(CH3O)3": {"spin": "singlet", "reacting_bonds": ["Hf–O 1.99 Å, order 0.85", "Si–C 1.89 Å, order 0.95"], "charges_e": ["Hf +0.84", "Si +0.55"], "dipole_D": 2.38, "symmetry_number": 1}}, "the_parted_bond_in_the_product": "Hf–C 3.24 Å, order 0.11; summed over that group's 5 donor atoms, 0.18", "reaction_enthalpy_at_298_K_kJ_mol": {"ωB97M-V": -248.5, "PW6B95-D3(BJ)": -243.8, "PBE0-D3(BJ)": -251.1, "r²SCAN-D4": -245.9, "range": "7.3 kJ/mol, 3% of their mean size", "signs": "agree"}, "of_which_zero_point_kJ_mol": 4.6, "reaction_entropy_at_298_K_J_mol_K": -192.5, "ωB97M-V_reaction_free_energy_at_1_bar_kJ_mol": {"100 °C": -176.0, "200 °C": -156.0, "300 °C": -136.1, "400 °C": -116.3}, "paths": [{"whole_spin": "singlet", "tries": 88, "path": "The lowest found. A lower one may exist.", "stages": [{"no_barrier": "On the potential the free reactants can fall together into the product with no barrier. ωB97X-D3(BJ) single points at 19 places on that approach, from +7 to -258 kJ/mol over those molecules in their lowest spins, show none over 4 kJ/mol, though one between two of them wouldn't show, and that functional and basis tend to bind more than ωB97M-V does."}], "lowest_complexes_found": [{"what": "the reactants' complex", "enthalpy_over_the_free_reactants_at_298_K_kJ_mol": {"ωB97M-V": -57.3, "PW6B95-D3(BJ)": -50.1, "PBE0-D3(BJ)": -58.8, "r²SCAN-D4": -61.3, "range": "11.2 kJ/mol, 20% of their mean size", "signs": "agree"}, "entropy_at_298_K_J_mol_K": -215.8, "parting": ["Hf–C 2.61 Å, order 0.25; summed over that group's 5 donor atoms, 0.67"], "forming": ["Hf–O 4.25 Å, order 0.00", "Si–C 1.95 Å, order 0.79"], "other_bonds_between_the_two": ["Hf–O 2.23 Å, order 0.38"], "charge_on_the_first_reactants_atoms_e": 0.39}]}], "rates": {"no_saddle": "The methods enter only by the reaction's free energy, so their agreement says nothing of the rate's error.", "°C": [100, 200, 300, 400], "log10_rate_constant_cm3_per_molecule_and_s": {"hard spheres": [-9.7, -9.6, -9.6, -9.5]}, "ωB97M-V_log10_chance_per_collision": [0.0, 0.0, 0.0, 0.0], "ωB97M-V_limited_at_300_°C_by": "the reactants' meeting, so this is only a ceiling, and the need to line up can make the real rate far lower"}, "run_times": ["search over shapes, conformers and spins, with the learned potential OrbMol-v2, 2 runs (26 to 38 atoms): 138 to 258 s each on 16 vCPUs (AMD EPYC).", "ωB97X-D3(BJ) relaxations and vibrations, and single points in four functionals, in PySCF (26 atoms): 2,390 s on 16 vCPUs (AMD EPYC).", "search over shapes, conformers and spins, with the learned potential OrbMol-v2 (12 atoms): 47 s on 4 vCPUs (AMD EPYC).", "ωB97X-D3(BJ) relaxations and vibrations, and single points in four functionals, in PySCF (12 atoms): 532 s on 8 vCPUs (AMD EPYC).", "ωB97X-D3(BJ) relaxations and vibrations, and single points in four functionals, in PySCF (38 atoms): 6,913 s on 32 vCPUs (AMD EPYC).", "search for a reaction's path, with the learned potential OrbMol-v2 (38 atoms): 1,597 s on 16 vCPUs (AMD EPYC).", "ωB97X-D3(BJ) single points along a path, in PySCF (38 atoms): 1,715 s on 32 vCPUs (AMD EPYC).", "ωB97X-D3(BJ) relaxation of a complex, its vibrations, and single points in four functionals, in PySCF (38 atoms): 10,129 s on 32 vCPUs (AMD EPYC)."]}